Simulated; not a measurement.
{"title": "F dissolved in Rh, between its sites and at its vacancies", "series": ["F in elemental metals, at vacancies", "F in elemental metals, between the sites", "Light impurities in Rh, at vacancies", "Light impurities in Rh, between the sites"], "method": "Plane-wave PAW DFT in VASP 6.6.1, in a neutral periodic cell of the ideal crystal, of fixed size, with no spin–orbit coupling. The supercells have no spin, though PBEsol tested the guest's main structures for a moment. The learned potentials PET-OMat-S 1.0 and PET-MAD-S 1.6 proposed structures and shaped the optimiser's steps, and give none of the values. r²SCAN relaxed them with quicker settings: a coarse 2×2×2 k-mesh, a smearing of 0.2 eV, a cutoff of 400 eV, and softer PAW datasets, some with fewer semicore shells. Those also gave the guest's force constants, by central differences with the host held still. Its final energies are single points at 500 eV, with the recommended or harder datasets, on a 5×5×5 mesh in the coarse mesh's density (Harris's energy), extrapolated from a smearing of 0.1 eV to none. For those each structure was given any symmetry that it had within 0.1 Å, and stretched to those datasets' lattice, which was relaxed at 800 eV. r²SCAN+rVV10, PBEsol and RPBE gave single points at those structures on the coarse mesh, stretched to each one's own lattice (for r²SCAN+rVV10 only to first order, by the pressure), and take r²SCAN's correction for the mesh and its force constants. Each relaxed its own gases and elements.", "search": "Each potential relaxed the guest from starts all over the crystal and within 2.8 Å of each vacancy, and shook the lowest forms. r²SCAN screened the unlike low ones by single points, and relaxed the likeliest. A lower form can be missed, and the guest meets no other defect or guest. Twenty random cases were searched again, harder and from another seed but with the same potentials. They gave no lower interstitial, and one trap that was 0.04 eV lower. ", "definitions": "A solution energy is that of putting one guest atom in the crystal, in the lowest form found, and is positive where that costs energy. It's static unless it has the zero-point energies, of the guest and the gas alone. At a vacancy the guest may take the empty site or lie beside it, and the removed atom joins the host. A binding energy is that gained when an interstitial guest meets a vacancy that is already there. A solubility is the guests per host atom in equilibrium with 1 bar of each named gas, for an ideal gas and guests that don't meet. Above about −2 it only says how far the guest's activity must fall for the solution to be dilute, and any compound that the guest forms with the host would cap it. Values at a temperature count the guest's own harmonic vibrations and its equivalent places, but not the host's vibrations, expansion, melting or changes of phase, which can be worth a decade or two. A relaxation volume is the defect's swelling of the crystal at a fixed shape: the rise in the cell's pressure times its volume, over the bulk modulus for an even scaling of the perfect crystal. A free crystal's can differ much where the crystal is anisotropic or its atoms shift under pressure, and a small one even in sign. The strain energy is roughly what the even swelling would release, and hasn't been taken off.", "known_errors": "We found no sound measurement for this sort of guest and host, so these values are unchecked. In tests, a still finer mesh moved solution and binding energies by up to 0.07 eV (6%) in eight cases, harder datasets at 600 eV by up to 0.04 eV (1%) in six, and a self-consistent density moved five solution energies by up to 0.03 eV (1%). Seventeen metals' vacancies were within 3% of a second program's. The fine mesh's own correction can be 0.6 eV (20 to 60%), so the other methods, which borrow it, aren't wholly independent. The cell's size wasn't tested. Relaxation volumes come from the coarse mesh, and were up to 12% off for five interstitials, and probably about 20% for copper's vacancy, though one doubtful test gave 50%.", "host": {"name": "Rh", "structure": "face-centred cubic", "space_group": "Fm-3m (225)", "r²SCAN lattice constants, Å": [3.806, 3.806, 3.806], "r²SCAN bulk modulus, under a uniform stretch with no relaxation, GPa": 282, "supercell": "108 sites, about 11 Å or more from their images"}, "forms": {"as an interstitial": {"solution energy, eV": {"from F₂ gas": {"static": {"r²SCAN": 2.36, "r²SCAN+rVV10": 2.42, "PBEsol": 3.06, "RPBE": 2.81}, "with zero-point energies": {"r²SCAN": 2.41, "r²SCAN+rVV10": 2.48, "PBEsol": 3.12, "RPBE": 2.86}}, "from HF, leaving H₂": {"static": {"r²SCAN": 5.18, "r²SCAN+rVV10": 5.24, "PBEsol": 5.86, "RPBE": 5.5}, "with zero-point energies": {"r²SCAN": 5.15, "r²SCAN+rVV10": 5.21, "PBEsol": 5.84, "RPBE": 5.48}}}, "agreement": "r²SCAN, r²SCAN+rVV10, PBEsol and RPBE put the static solution energy from F₂ gas from 2.36 to 3.06 eV, a spread of 30% of r²SCAN's value.", "log₁₀ of the solubility in this form": {"under F₂": {"100 °C": {"r²SCAN": -36.7, "r²SCAN+rVV10": -37.6, "PBEsol": -46.2, "RPBE": -42.8}, "400 °C": {"r²SCAN": -22.3, "r²SCAN+rVV10": -22.8, "PBEsol": -27.6, "RPBE": -25.7}, "800 °C": {"r²SCAN": -15.6, "r²SCAN+rVV10": -15.9, "PBEsol": -18.9, "RPBE": -17.7}}, "under HF and H₂": {"100 °C": {"r²SCAN": -74.2, "r²SCAN+rVV10": -74.9, "PBEsol": -83.3, "RPBE": -78.6}, "400 °C": {"r²SCAN": -43.2, "r²SCAN+rVV10": -43.6, "PBEsol": -48.3, "RPBE": -45.6}, "800 °C": {"r²SCAN": -28.8, "r²SCAN+rVV10": -29.0, "PBEsol": -32.0, "RPBE": -30.3}}}, "r²SCAN's lowest form": {"form": "The guest lies 1.65 Å from the nearest site, which is one of Rh.", "guest's nearest atoms' distances, Å": {"Rh": [1.99, 1.99, 1.99, 1.99]}, "guest's Bader charge, e": -0.64, "guest's Bader volume, Å³": 7.1, "quanta of the guest's vibrations, meV": [57, 57, 57], "relaxation volume, Å³": 14.8, "strain energy of the fixed cell, eV": 0.13, "atoms around the guest (x y z from it, Å)": "Rh 1.15 1.15 1.15; Rh -1.15 -1.15 1.15; Rh 1.15 -1.15 -1.15; Rh -1.15 1.15 -1.15; Rh 0.95 0.95 -2.86; Rh -0.95 -0.95 -2.86; Rh 0.95 -0.95 2.86; Rh -0.95 0.95 2.86; Rh -2.86 0.95 0.95; Rh 2.86 -0.95 0.95; Rh 0.95 -2.86 0.95; Rh -0.95 2.86 0.95; Rh -2.86 -0.95 -0.95; Rh 2.86 0.95 -0.95; Rh 0.95 2.86 -0.95; Rh -0.95 -2.86 -0.95"}}, "at a vacancy": {"lone vacancy's formation energy, eV": {"r²SCAN": 1.81, "r²SCAN+rVV10": 2.0, "PBEsol": 2.13, "RPBE": 1.72}, "solution energy, with the making of the vacancy, eV": {"from F₂ gas": {"static": {"r²SCAN": 0.92, "r²SCAN+rVV10": 0.98, "PBEsol": 1.56, "RPBE": 1.34}, "with zero-point energies": {"r²SCAN": 0.91, "r²SCAN+rVV10": 0.97, "PBEsol": 1.55, "RPBE": 1.33}}, "from HF, leaving H₂": {"static": {"r²SCAN": 3.74, "r²SCAN+rVV10": 3.8, "PBEsol": 4.36, "RPBE": 4.03}, "with zero-point energies": {"r²SCAN": 3.65, "r²SCAN+rVV10": 3.71, "PBEsol": 4.27, "RPBE": 3.95}}}, "binding energy, eV": {"static": {"r²SCAN": 3.26, "r²SCAN+rVV10": 3.44, "PBEsol": 3.64, "RPBE": 3.19}, "with zero-point energies": {"r²SCAN": 3.32, "r²SCAN+rVV10": 3.5, "PBEsol": 3.7, "RPBE": 3.25}}, "agreement": "r²SCAN, r²SCAN+rVV10, PBEsol and RPBE put the static binding energy from 3.19 to 3.64 eV, a spread of 14% of r²SCAN's value.", "log₁₀ of the vacancies per host atom that would trap half of the guests": {"100 °C": {"r²SCAN": -46.5, "r²SCAN+rVV10": -48.9, "PBEsol": -51.6, "RPBE": -45.6}, "400 °C": {"r²SCAN": -26.7, "r²SCAN+rVV10": -28.1, "PBEsol": -29.6, "RPBE": -26.3}, "800 °C": {"r²SCAN": -17.6, "r²SCAN+rVV10": -18.5, "PBEsol": -19.4, "RPBE": -17.3}}, "log₁₀ of the solubility in this form, with vacancies in equilibrium": {"under F₂": {"100 °C": {"r²SCAN": -14.8, "r²SCAN+rVV10": -15.7, "PBEsol": -23.5, "RPBE": -20.5}, "400 °C": {"r²SCAN": -9.1, "r²SCAN+rVV10": -9.6, "PBEsol": -14.0, "RPBE": -12.3}, "800 °C": {"r²SCAN": -6.5, "r²SCAN+rVV10": -6.8, "PBEsol": -9.5, "RPBE": -8.5}}, "under HF and H₂": {"100 °C": {"r²SCAN": -52.2, "r²SCAN+rVV10": -53.0, "PBEsol": -60.6, "RPBE": -56.2}, "400 °C": {"r²SCAN": -30.0, "r²SCAN+rVV10": -30.5, "PBEsol": -34.7, "RPBE": -32.3}, "800 °C": {"r²SCAN": -19.7, "r²SCAN+rVV10": -20.0, "PBEsol": -22.6, "RPBE": -21.1}}}, "in r²SCAN": {"form": "The guest is on a site of Rh, 0.49 Å from its centre.", "guest's nearest atoms' distances, Å": {"Rh": [2.35, 2.35, 2.35, 2.75, 2.75, 2.75, 2.75, 2.75, 2.75]}, "guest's Bader charge, e": -0.68, "guest's Bader volume, Å³": 9.4, "quanta of the guest's vibrations, meV": [13, 13, 21], "relaxation volume, Å³": -0.6, "strain energy of the fixed cell, eV": 0.0, "atoms around the guest (x y z from it, Å)": "Rh -1.65 -1.65 0.31; Rh 0.31 -1.65 -1.65; Rh -1.65 0.31 -1.65; Rh -1.62 2.20 0.29; Rh 2.20 -1.62 0.29; Rh 0.29 2.20 -1.62; Rh 2.20 0.29 -1.62; Rh 0.29 -1.62 2.20; Rh -1.62 0.29 2.20; Rh 2.17 2.17 0.29; Rh 0.29 2.17 2.17; Rh 2.17 0.29 2.17"}}}, "run_times": ["a perfect crystal, relaxed in r²SCAN in VASP, 3 runs (1 atoms): 52 to 137 s each on 32 vCPUs (AMD EPYC, Intel Xeon).", "a perfect crystal, relaxed in PBEsol in VASP, 2 runs (1 atoms): 45 to 50 s each on 32 vCPUs (AMD EPYC).", "a perfect crystal, relaxed in RPBE in VASP, 2 runs (1 atoms): 49 s each on 32 vCPUs (AMD EPYC).", "a perfect crystal, relaxed in r²SCAN+rVV10 in VASP, 2 runs (1 atoms): 92 to 98 s each on 32 vCPUs (AMD EPYC).", "a reference gas, relaxed in r²SCAN in VASP, with its vibrations, 3 runs (2 atoms): 197 to 355 s each on 16 vCPUs (AMD EPYC, Intel Xeon).", "a reference gas, relaxed in PBEsol in VASP, with its vibrations, 3 runs (2 atoms): 142 to 195 s each on 16 vCPUs (AMD EPYC, Intel Xeon).", "a reference gas, relaxed in RPBE in VASP, with its vibrations, 3 runs (2 atoms): 90 to 153 s each on 16 vCPUs (AMD EPYC).", "a reference gas, relaxed in r²SCAN+rVV10 in VASP, with its vibrations, 3 runs (2 atoms): 550 to 829 s each on 16 vCPUs (AMD EPYC).", "single points in r²SCAN and r²SCAN+rVV10 in VASP, with Bader charges by critic2, and r²SCAN's levels on the fine mesh, 5 runs (107 to 109 atoms): 3,146 to 4,785 s each on 32 vCPUs (AMD EPYC, Intel Xeon).", "a PBEsol single point in VASP, on the coarse mesh, 5 runs (107 to 109 atoms): 940 to 1,161 s each on 16 vCPUs (AMD EPYC, Intel Xeon).", "a RPBE single point in VASP, on the coarse mesh, 5 runs (107 to 109 atoms): 1,003 to 1,622 s each on 16 vCPUs (AMD EPYC, Intel Xeon).", "a search for forms and paths with the learned potential PET-OMat-S 1.0, which only proposes structures (109 atoms): 311 s on 8 vCPUs (Intel Xeon).", "a search for forms and paths with the learned potential PET-MAD-S 1.6, which only proposes structures (109 atoms): 605 s on 8 vCPUs (Intel Xeon).", "the choice of the next runs, with any further paths from the learned potential PET-OMat-S 1.0, 4 runs: 2 to 115 s each on 4 vCPUs (AMD EPYC).", "a r²SCAN single point in VASP, to screen a proposed structure, 6 runs (108 to 109 atoms): 856 to 1,484 s each on 16 vCPUs (AMD EPYC, Intel Xeon).", "a r²SCAN relaxation in VASP, with the guest's force constants, 4 runs (108 to 109 atoms): 1,745 to 9,888 s each on 32 vCPUs (AMD EPYC, Intel Xeon).", "a r²SCAN search for a saddle in VASP, with the guest's force constants and a descent to its ends, 2 runs (109 atoms): 2,196 to 14,355 s each on 32 vCPUs (AMD EPYC, Intel Xeon).", "PBEsol single points in VASP, with and without spin, 3 runs (108 to 109 atoms): 1,928 to 2,078 s each on 16 vCPUs (AMD EPYC, Intel Xeon).", "a search for single sites' forms with the learned potential PET-MAD-S 1.6, which only proposes structures (107 atoms): 250 s on 4 vCPUs (AMD EPYC).", "a search for single sites' forms with the learned potential PET-OMat-S 1.0, which only proposes structures (107 atoms): 107 s on 4 vCPUs (AMD EPYC).", "a r²SCAN relaxation in VASP (107 atoms): 1,115 s on 32 vCPUs (Intel Xeon).", "a search for the guest's forms at a vacancy with the learned potential PET-OMat-S 1.0, which only proposes structures (108 atoms): 126 s on 8 vCPUs (Intel Xeon).", "a search for the guest's forms at a vacancy with the learned potential PET-MAD-S 1.6, which only proposes structures (108 atoms): 251 s on 8 vCPUs (Intel Xeon)."]}